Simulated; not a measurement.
{"material": "P-1 Bi₄O₇(010) on P-3m1 CaMg₂Sb₂(0001)", "family": "junctions of semiconductors and insulators", "design": {"substrate": "CaMg2Sb2", "film": "Bi4O7", "fit": 1}, "method": "One abrupt interface between two stoichiometric slabs in vacuum, at 0 K, with the film strained to the substrate. Indices are on the axes of each space group's standard setting. Each crystal was relaxed beforehand in r²SCAN+rVV10 in VASP. The learned potential PET-MAD ranked its faces and endings, and with D3 chose the arrangement, and but for magnetic metals and some other magnets set the film's thinning and inner displacements and each slab's far face, which DFT holds as they are. r²SCAN+rVV10 in our DFT code (PAW, 480 eV, dipole correction) relaxed up to 6 Å on each side of the interface, and the same atoms of each slab alone, for up to three pairs of endings. The values are those of the pair with the highest work of separation less the cost of its two cuts, which is the potential's less what the bare slabs gain in DFT. Band edges are those of the unstrained bulk crystals in HSE06, plus any spin–orbit shift from r²SCAN in VASP, lined up by the atoms' potentials in each slab's middle, and followed to the interface along any field there.", "check_against_measurements": {"summary": "The valence offsets were compared with published measurements on 103 pairs, whatever face was measured, and the conduction offsets on 40, many of them derived from measured gaps. They were 0.91 and 0.93 eV off (root mean square). Half of the valence offsets were within 0.38 eV, but 19 missed by over 1 eV, and the worst by 3.9 eV. Sorted afterwards, those with a face that is said to be made neutral by a partly filled plane, or with a warning of a field, did no better than predicting no change, and those with a gap of over 6 eV were about 1.2 eV off. The work and the dipole are unchecked. About a fifth of the library was added after this comparison: most of its magnets, ordered alloys and semimetals, every crystal of over 24 atoms, and those with Pr, Nd or a noble gas.", "properties": {"valence offset": {"bar": "missed, with a mean error in a change of 0.92 eV, against a bar of 0.35 and 1.76 for predicting no change", "least_change_taken_as_resolved": "0.95 eV"}, "conduction offset": {"bar": "missed, with a mean error in a change of 0.70 eV, against a bar of 0.35 and 1.42 for predicting no change", "least_change_taken_as_resolved": "0.95 eV"}}}, "warnings": ["Nothing tests how far the two crystals would react in time, or whether this interface could be grown. Other faces, endings or oxygen contents can give very different values."], "caution": "Some of these results are doubtful; see the notes after them.", "substrate": {"formula": "CaMg2Sb2", "space_group": "P-3m1", "lattice_lengths_A": [4.652, 4.652, 7.538], "face": "(0001)", "cells_in_the_ending": 1, "outer_planes_before_relaxing": "Mg, Sb at 0.9 Å, Ca at 2.8 Å", "on_the_relaxed_bare_face": "each element's outermost atom lies at a depth of 0.0 Å for Mg, 0.6 Å for Sb and 2.6 Å for Ca", "hse06_gap_eV": 1.17, "r2scan_rvv10_gap_without_spin_orbit_coupling_eV": 1.15, "spin_orbit_coupling_included": true, "bare_ionisation_energy_eV": 3.88, "bare_electron_affinity_eV": 2.71}, "film": {"formula": "Bi4O7", "space_group": "P-1", "lattice_lengths_A": [6.724, 6.945, 7.801], "face": "(010)", "cells_in_the_ending": 1, "outer_planes_before_relaxing": "Bi₂, O₂ at 1.0 Å, O₂ at 1.3 Å, O₃ at 2.9 Å (the cut goes through a plane of Bi₄, and leaves it partly filled, with Bi₂)", "on_the_relaxed_bare_face": "each element's outermost atom lies at a depth of 0.0 Å for Bi and 0.8 Å for O", "note": "The lattice lengths are the unstrained crystal's, and the bare levels the strained film's.", "hse06_gap_eV": 2.09, "r2scan_rvv10_gap_without_spin_orbit_coupling_eV": 1.45, "spin_orbit_coupling_included": true, "bare_ionisation_energy_eV": 4.95, "bare_electron_affinity_eV": 2.86}, "fit": "2 cells of Bi₄O₇(010) on 6 of CaMg₂Sb₂(0001), with [001] along [1-100], in 112.4 Å² and 266 atoms; the film is strained by +4.5% and +2.5% in the plane and −1.9% along its normal", "values": {"valence_offset_eV": -1.55, "conduction_offset_eV": -0.64, "work_of_separation_J_per_m2": 1.34, "shortest_distance_across_A": 1.94, "interface_dipole_eV": -0.48, "alignment": "staggered (type II), with the lower conduction edge in Bi₄O₇ and the higher valence edge in CaMg₂Sb₂"}, "standard_errors": {}, "definitions": {"valence_offset_eV": "The film's valence edge less the substrate's.", "conduction_offset_eV": "The film's conduction edge less the substrate's.", "work_of_separation_J_per_m2": "The energy to part the interface into two relaxed slabs, with the film still strained.", "shortest_distance_across_A": "The shortest distance between an atom of the substrate and one of the film.", "interface_dipole_eV": "How far joining raises the film's levels against the substrate's, from where a common vacuum level puts them."}, "search": ["the learned potential PET-MAD, with D3's dispersion, relaxed 32 placings of 2 pairs of endings, and has a work of separation of 1.48 J/m² for this one", "CaMg₂Sb₂ ends, before relaxing and in one cell of its face, in Mg, Sb at 0.9 Å, Ca at 2.8 Å", "Bi₄O₇ ends, before relaxing and in one cell of its face, in Bi₂, O₂ at 1.0 Å, O₂ at 1.3 Å, O₃ at 2.9 Å (the cut goes through a plane of Bi₄, and leaves it partly filled, with Bi₂)"], "other_endings": ["in the same DFT with Bi₄O₇ ending in another arrangement of the same planes, which ranks 0.63 J/m² behind: valence offset −1.60 eV, conduction offset −0.69 eV, dipole −0.53 eV and work of separation 0.72 J/m², with a bare ionisation energy of 4.96 eV for Bi₄O₇ and O–Mg nearest across (its joined cell's furthest atom, of O, moved 1.49 Å; less sure, for a rearranged joined cell)"], "bonding": "shortest distance across 1.94 Å (O–Mg, the film's atom first); contacts within 1.17 times their covalent radii and 0.7 Å of both atoms' shortest: O–Mg 7.1 per nm² at 1.94–2.01 Å, Bi–Mg 1.8 per nm² at 3.17–3.18 Å, Bi–Sb 1.8 per nm² at 3.20–3.24 Å", "structure": {"cell_A": [[0.0, 8.057, 0.0], [-13.955, 0.0, 0.0], [0.0, 0.0, 60.48]], "symbols": "Mg Sb Ca Sb Mg Mg Sb Ca Sb Mg Mg Sb Ca Sb Mg Mg Sb Ca Sb Mg Mg Sb Ca Sb Mg Mg Sb Ca Sb Mg Mg Sb Ca Sb Mg Mg Sb Ca Sb Mg Mg Sb Ca Sb Mg Mg Sb Ca Sb Mg Mg Sb Ca Sb Mg Mg Sb Ca Sb Mg Mg Sb Ca Sb Mg Mg Sb Ca Sb Mg Mg Sb Ca Sb Mg Mg Sb Ca Sb Mg Mg Sb Ca Sb Mg Mg Sb Ca Sb Mg Bi Bi O O O O O O O Bi Bi Bi Bi O O O O O O O Bi Bi Bi Bi O O O O O O O Bi Bi Bi Bi O O O O O O O Bi Bi Bi Bi O O O O O O O Bi Bi Bi Bi O O O O O O O Bi Bi Bi Bi O O O O O O O Bi Bi Bi Bi O O O O O O O Bi Bi Bi Bi O O O O O O O Bi Bi Bi Bi O O O O O O O Bi Bi Bi Bi O O O O O O O Bi Bi Bi Bi O O O O O O O Bi Bi Bi Bi O O O O O O O Bi Bi Bi Bi O O O O O O O Bi Bi Bi Bi O O O O O O O Bi Bi Bi Bi O O O O O O O Bi Bi", "substrate_atoms": 90, "positions_from_the_learned_potential_A": [[-6.98, 1.35, 6.71], [-9.3, 2.69, 7.3], [-9.3, 0.0, 9.26], [-6.98, 1.34, 11.09], [-9.3, 2.69, 12.01], [-6.98, 1.34, 13.99], [-9.3, 2.69, 14.92], [-9.3, 0.0, 16.77], [-6.98, 1.34, 18.63], [-9.3, 2.69, 19.55], [-6.98, 1.34, 21.53], [-9.31, 2.69, 22.43], [-9.3, 7.98, 24.29], [-6.97, 1.34, 26.11], [-9.27, 2.69, 26.29], [-9.31, 5.38, 6.71], [-11.63, 6.72, 7.3], [-11.63, 4.03, 9.26], [-9.3, 5.37, 11.09], [-11.63, 6.71, 12.01], [-9.3, 5.37, 13.99], [-11.63, 6.71, 14.92], [-11.63, 4.03, 16.77], [-9.3, 5.37, 18.63], [-11.63, 6.71, 19.55], [-9.3, 5.37, 21.53], [-11.63, 6.71, 22.4], [-11.69, 4.12, 24.31], [-9.37, 5.42, 26.12], [-13.88, 5.19, 29.08], [-2.33, 1.35, 6.71], [-4.65, 2.69, 7.3], [-4.65, 0.0, 9.26], [-2.33, 1.34, 11.09], [-4.65, 2.69, 12.01], [-2.33, 1.34, 13.99], [-4.65, 2.69, 14.92], [-4.65, 0.0, 16.77], [-2.33, 1.34, 18.63], [-4.65, 2.69, 19.55], [-2.33, 1.34, 21.53], [-4.65, 2.69, 22.4], [-4.69, 0.14, 24.35], [-2.25, 1.38, 26.19], [-7.16, 1.27, 29.16], [-4.65, 5.38, 6.71], [-6.98, 6.72, 7.3], [-6.97, 4.03, 9.26], [-4.65, 5.37, 11.09], [-6.98, 6.71, 12.01], [-4.65, 5.37, 13.99], [-6.98, 6.71, 14.92], [-6.98, 4.03, 16.77], [-4.65, 5.37, 18.63], [-6.98, 6.71, 19.55], [-4.65, 5.37, 21.53], [-6.97, 6.72, 22.41], [-6.94, 4.02, 24.29], [-4.74, 5.35, 25.97], [-7.11, 6.72, 27.17], [-11.63, 1.35, 6.71], [-0.0, 2.69, 7.3], [-13.95, 0.0, 9.26], [-11.63, 1.34, 11.09], [0.0, 2.69, 12.01], [-11.63, 1.34, 13.99], [0.0, 2.69, 14.92], [0.0, 0.0, 16.77], [-11.63, 1.34, 18.63], [0.0, 2.69, 19.55], [-11.63, 1.34, 21.53], [-13.95, 2.68, 22.41], [-13.89, 8.05, 24.3], [-11.66, 1.33, 25.96], [-13.81, 2.64, 27.26], [-0.0, 5.38, 6.71], [-2.33, 6.72, 7.3], [-2.32, 4.03, 9.26], [-13.96, 5.37, 11.09], [-2.33, 6.71, 12.01], [-13.96, 5.37, 13.99], [-2.33, 6.71, 14.92], [-2.33, 4.03, 16.77], [-13.96, 5.37, 18.63], [-2.33, 6.71, 19.55], [-13.96, 5.37, 21.53], [-2.33, 6.71, 22.45], [-2.33, 3.89, 24.36], [-13.93, 5.3, 26.13], [-2.27, 6.7, 26.2], [-13.81, 1.44, 53.77], [-13.92, 5.44, 53.28], [-11.98, 1.47, 53.03], [-11.95, 5.42, 52.93], [-0.53, 7.73, 52.75], [-0.52, 3.19, 52.71], [-0.39, 5.47, 51.19], [-2.88, 3.79, 51.06], [-2.9, 7.14, 50.95], [-11.37, 1.5, 50.88], [-0.88, 3.42, 50.57], [-0.89, 7.54, 50.61], [-11.24, 5.43, 50.81], [-12.83, 7.95, 50.31], [-12.8, 3.13, 50.26], [-1.52, 1.45, 50.18], [-1.11, 3.79, 48.54], [-1.07, 7.08, 48.6], [-11.05, 1.69, 48.54], [-10.95, 5.19, 48.3], [-12.27, 7.46, 47.61], [-2.14, 1.45, 47.64], [-12.12, 3.42, 47.4], [-1.98, 5.46, 47.42], [-10.28, 7.72, 46.74], [-3.18, 3.18, 46.53], [-13.11, 5.81, 46.41], [-13.06, 1.02, 46.41], [-12.71, 3.38, 44.9], [-1.43, 1.71, 44.8], [-1.4, 4.95, 44.68], [-2.87, 7.49, 44.4], [-13.32, 1.37, 44.35], [-13.32, 5.4, 44.36], [-2.84, 3.31, 44.31], [-11.28, 5.86, 44.04], [-11.24, 1.04, 43.89], [-13.92, 7.42, 43.8], [-13.58, 1.73, 42.3], [-13.53, 4.99, 42.31], [-2.53, 7.63, 42.18], [-2.4, 3.07, 41.97], [-10.7, 5.34, 41.28], [-0.57, 7.39, 41.31], [-10.56, 1.3, 41.07], [-0.41, 3.35, 41.09], [-1.74, 5.61, 40.41], [-1.62, 1.06, 40.21], [-11.55, 3.69, 40.08], [-11.5, 6.96, 40.08], [-11.15, 1.27, 38.58], [-13.83, 7.65, 38.47], [-13.79, 2.83, 38.35], [-1.3, 5.38, 38.07], [-11.75, 7.31, 38.02], [-11.76, 3.29, 38.03], [-1.28, 1.2, 37.98], [-2.74, 3.74, 37.71], [-2.7, 6.98, 37.56], [-12.36, 5.31, 37.47], [-12.01, 7.67, 35.97], [-11.97, 2.88, 35.98], [-0.97, 5.51, 35.85], [-0.84, 0.96, 35.64], [-2.16, 3.23, 34.95], [-12.96, 5.27, 34.98], [-2.02, 7.24, 34.75], [-12.81, 1.23, 34.77], [-0.24, 3.61, 33.82], [-0.03, 6.98, 33.86], [-3.27, 1.75, 33.79], [-3.07, 4.94, 34.05], [-2.56, 7.35, 32.39], [-12.26, 5.56, 32.17], [-12.12, 0.66, 32.11], [-13.78, 3.23, 31.68], [-10.22, 5.23, 31.77], [-3.3, 1.15, 31.81], [-13.64, 7.21, 31.62], [-1.28, 1.69, 31.55], [-0.87, 4.85, 30.78], [-10.73, 3.16, 31.15], [-10.6, 5.44, 29.66], [-10.59, 0.85, 29.51], [-12.96, 3.41, 28.91], [-13.08, 6.93, 29.36], [-10.86, 3.31, 28.98], [-11.29, 7.21, 28.35], [-6.83, 1.44, 53.77], [-6.94, 5.44, 53.28], [-5.0, 1.47, 53.03], [-4.98, 5.42, 52.93], [-7.51, 7.73, 52.75], [-7.49, 3.19, 52.71], [-7.37, 5.47, 51.19], [-9.86, 3.79, 51.06], [-9.88, 7.14, 50.95], [-4.39, 1.5, 50.88], [-7.86, 3.42, 50.57], [-7.87, 7.54, 50.61], [-4.26, 5.43, 50.81], [-5.86, 7.95, 50.31], [-5.82, 3.13, 50.26], [-8.5, 1.45, 50.18], [-8.09, 3.79, 48.54], [-8.05, 7.08, 48.6], [-4.07, 1.69, 48.54], [-3.97, 5.19, 48.3], [-5.29, 7.46, 47.61], [-9.12, 1.45, 47.64], [-5.15, 3.42, 47.4], [-8.96, 5.46, 47.42], [-3.3, 7.72, 46.74], [-10.16, 3.18, 46.53], [-6.13, 5.81, 46.41], [-6.08, 1.02, 46.41], [-5.74, 3.38, 44.9], [-8.41, 1.71, 44.8], [-8.38, 4.95, 44.68], [-9.85, 7.49, 44.4], [-6.34, 1.37, 44.35], [-6.34, 5.4, 44.36], [-9.82, 3.31, 44.31], [-4.31, 5.86, 44.04], [-4.26, 1.04, 43.89], [-6.94, 7.42, 43.8], [-6.6, 1.73, 42.3], [-6.56, 4.99, 42.31], [-9.51, 7.63, 42.18], [-9.38, 3.07, 41.97], [-3.72, 5.34, 41.28], [-7.55, 7.39, 41.31], [-3.58, 1.3, 41.07], [-7.39, 3.35, 41.09], [-8.71, 5.61, 40.41], [-8.6, 1.06, 40.21], [-4.57, 3.69, 40.08], [-4.52, 6.96, 40.08], [-4.17, 1.27, 38.58], [-6.85, 7.65, 38.47], [-6.82, 2.83, 38.35], [-8.28, 5.38, 38.07], [-4.77, 7.31, 38.02], [-4.78, 3.29, 38.03], [-8.26, 1.2, 37.98], [-9.72, 3.74, 37.71], [-9.68, 6.98, 37.56], [-5.38, 5.31, 37.47], [-5.03, 7.67, 35.97], [-4.99, 2.88, 35.98], [-7.95, 5.51, 35.85], [-7.82, 0.96, 35.64], [-9.14, 3.23, 34.95], [-5.99, 5.27, 34.98], [-9.0, 7.24, 34.75], [-5.83, 1.23, 34.77], [-7.17, 3.48, 34.07], [-7.1, 6.99, 33.8], [-9.72, 1.59, 33.57], [-9.98, 4.89, 33.82], [-9.48, 7.19, 32.1], [-5.47, 5.31, 32.3], [-5.31, 0.54, 32.13], [-6.73, 3.26, 31.73], [-3.26, 5.22, 31.89], [-10.13, 1.09, 31.6], [-6.75, 6.93, 31.67], [-8.17, 1.52, 30.88], [-8.17, 4.83, 31.35], [-3.96, 3.09, 31.18], [-4.2, 5.45, 29.67], [-3.61, 0.81, 29.76], [-6.21, 2.94, 29.45], [-6.41, 7.48, 28.89], [-4.22, 3.29, 29.02], [-4.31, 7.24, 28.55]], "relaxed_positions_A": [[-6.98, 1.35, 6.71], [-9.3, 2.69, 7.3], [-9.3, 0.0, 9.26], [-6.98, 1.34, 11.09], [-9.3, 2.69, 12.01], [-6.98, 1.34, 13.99], [-9.3, 2.69, 14.92], [-9.3, 0.0, 16.77], [-6.98, 1.34, 18.63], [-9.3, 2.69, 19.55], [-6.98, 1.34, 21.53], [-9.31, 2.69, 22.46], [-9.3, 7.97, 24.29], [-6.96, 1.35, 26.14], [-9.26, 2.71, 26.35], [-9.31, 5.38, 6.71], [-11.63, 6.72, 7.3], [-11.63, 4.03, 9.26], [-9.3, 5.37, 11.09], [-11.63, 6.71, 12.01], [-9.3, 5.37, 13.99], [-11.63, 6.71, 14.92], [-11.63, 4.03, 16.77], [-9.3, 5.37, 18.63], [-11.63, 6.71, 19.55], [-9.3, 5.37, 21.53], [-11.63, 6.71, 22.41], [-11.68, 4.12, 24.31], [-9.36, 5.43, 26.14], [-13.88, 5.18, 29.15], [-2.33, 1.35, 6.71], [-4.65, 2.69, 7.3], [-4.65, 0.0, 9.26], [-2.33, 1.34, 11.09], [-4.65, 2.69, 12.01], [-2.33, 1.34, 13.99], [-4.65, 2.69, 14.92], [-4.65, 0.0, 16.77], [-2.33, 1.34, 18.63], [-4.65, 2.69, 19.55], [-2.33, 1.34, 21.53], [-4.65, 2.69, 22.42], [-4.69, 0.13, 24.32], [-2.24, 1.41, 26.22], [-7.15, 1.26, 29.2], [-4.65, 5.38, 6.71], [-6.98, 6.72, 7.3], [-6.97, 4.03, 9.26], [-4.65, 5.37, 11.09], [-6.98, 6.71, 12.01], [-4.65, 5.37, 13.99], [-6.98, 6.71, 14.92], [-6.98, 4.03, 16.77], [-4.65, 5.37, 18.63], [-6.98, 6.71, 19.55], [-4.65, 5.37, 21.53], [-6.97, 6.72, 22.43], [-6.94, 4.04, 24.28], [-4.71, 5.36, 25.98], [-7.08, 6.72, 27.21], [-11.63, 1.35, 6.71], [-0.0, 2.69, 7.3], [-13.95, 0.0, 9.26], [-11.63, 1.34, 11.09], [0.0, 2.69, 12.01], [-11.63, 1.34, 13.99], [0.0, 2.69, 14.92], [0.0, 0.0, 16.77], [-11.63, 1.34, 18.63], [0.0, 2.69, 19.55], [-11.63, 1.34, 21.53], [-13.95, 2.68, 22.43], [-13.86, 8.06, 24.29], [-11.63, 1.32, 26.02], [-13.78, 2.66, 27.31], [-0.0, 5.38, 6.71], [-2.33, 6.72, 7.3], [-2.32, 4.03, 9.26], [-13.96, 5.37, 11.09], [-2.33, 6.71, 12.01], [-13.96, 5.37, 13.99], [-2.33, 6.71, 14.92], [-2.33, 4.03, 16.77], [-13.96, 5.37, 18.63], [-2.33, 6.71, 19.55], [-13.96, 5.37, 21.53], [-2.33, 6.71, 22.49], [-2.32, 3.9, 24.33], [-13.89, 5.34, 26.19], [-2.27, 6.72, 26.2], [-13.82, 1.44, 53.81], [-13.93, 5.44, 53.33], [-11.99, 1.47, 53.07], [-11.96, 5.42, 52.97], [-0.54, 7.74, 52.79], [-0.53, 3.19, 52.76], [-0.4, 5.48, 51.23], [-2.89, 3.79, 51.1], [-2.91, 7.14, 51.0], [-11.38, 1.5, 50.92], [-0.89, 3.43, 50.61], [-0.9, 7.54, 50.66], [-11.25, 5.43, 50.86], [-12.84, 7.95, 50.35], [-12.81, 3.13, 50.31], [-1.53, 1.46, 50.22], [-1.13, 3.8, 48.58], [-1.08, 7.08, 48.65], [-11.06, 1.69, 48.58], [-10.96, 5.19, 48.34], [-12.28, 7.46, 47.65], [-2.15, 1.45, 47.68], [-12.13, 3.42, 47.45], [-1.99, 5.46, 47.47], [-10.29, 7.73, 46.78], [-3.19, 3.18, 46.58], [-13.12, 5.81, 46.45], [-13.07, 1.02, 46.45], [-12.72, 3.38, 44.95], [-1.44, 1.71, 44.84], [-1.41, 4.95, 44.72], [-2.88, 7.5, 44.44], [-13.33, 1.37, 44.39], [-13.33, 5.4, 44.4], [-2.85, 3.31, 44.36], [-11.29, 5.86, 44.08], [-11.25, 1.04, 43.94], [-13.93, 7.42, 43.84], [-13.59, 1.73, 42.34], [-13.54, 4.99, 42.35], [-2.55, 7.63, 42.23], [-2.42, 3.08, 42.01], [-10.71, 5.34, 41.32], [-0.58, 7.39, 41.35], [-10.57, 1.31, 41.12], [-0.43, 3.35, 41.14], [-1.75, 5.61, 40.45], [-1.63, 1.06, 40.25], [-11.56, 3.7, 40.12], [-11.51, 6.96, 40.12], [-11.16, 1.27, 38.62], [-13.84, 7.65, 38.51], [-13.8, 2.84, 38.4], [-1.31, 5.38, 38.11], [-11.76, 7.32, 38.07], [-11.77, 3.29, 38.07], [-1.29, 1.2, 38.03], [-2.75, 3.74, 37.75], [-2.71, 6.99, 37.61], [-12.37, 5.31, 37.51], [-12.02, 7.67, 36.01], [-11.98, 2.88, 36.02], [-0.98, 5.51, 35.9], [-0.85, 0.96, 35.68], [-2.17, 3.23, 34.99], [-12.98, 5.27, 35.03], [-2.03, 7.25, 34.79], [-12.82, 1.23, 34.81], [-0.24, 3.61, 33.87], [-0.03, 7.0, 33.93], [-3.3, 1.74, 33.87], [-3.1, 4.91, 34.09], [-2.47, 7.37, 32.46], [-12.27, 5.56, 32.25], [-12.1, 0.62, 32.19], [-13.75, 3.24, 31.73], [-10.23, 5.22, 31.82], [-3.29, 1.15, 31.88], [-13.65, 7.22, 31.68], [-1.27, 1.71, 31.63], [-0.87, 4.84, 30.83], [-10.74, 3.14, 31.22], [-10.63, 5.43, 29.76], [-10.66, 0.88, 29.59], [-12.95, 3.41, 28.97], [-13.11, 6.94, 29.42], [-10.85, 3.29, 29.05], [-11.33, 7.23, 28.37], [-6.84, 1.44, 53.81], [-6.95, 5.44, 53.33], [-5.01, 1.47, 53.07], [-4.99, 5.42, 52.97], [-7.52, 7.74, 52.79], [-7.5, 3.19, 52.76], [-7.38, 5.48, 51.23], [-9.87, 3.79, 51.1], [-9.89, 7.14, 51.0], [-4.4, 1.5, 50.92], [-7.87, 3.43, 50.61], [-7.88, 7.54, 50.66], [-4.27, 5.43, 50.86], [-5.87, 7.95, 50.35], [-5.83, 3.13, 50.31], [-8.51, 1.46, 50.22], [-8.1, 3.8, 48.58], [-8.06, 7.08, 48.65], [-4.08, 1.69, 48.58], [-3.98, 5.19, 48.34], [-5.3, 7.46, 47.65], [-9.13, 1.45, 47.68], [-5.16, 3.42, 47.45], [-8.97, 5.46, 47.47], [-3.31, 7.73, 46.78], [-10.17, 3.18, 46.58], [-6.14, 5.81, 46.45], [-6.1, 1.02, 46.45], [-5.75, 3.38, 44.95], [-8.42, 1.71, 44.84], [-8.39, 4.95, 44.72], [-9.86, 7.5, 44.44], [-6.35, 1.37, 44.39], [-6.35, 5.4, 44.4], [-9.83, 3.31, 44.36], [-4.32, 5.86, 44.08], [-4.27, 1.04, 43.94], [-6.95, 7.42, 43.84], [-6.61, 1.73, 42.34], [-6.57, 4.99, 42.35], [-9.52, 7.63, 42.23], [-9.39, 3.08, 42.01], [-3.73, 5.34, 41.32], [-7.56, 7.39, 41.35], [-3.59, 1.31, 41.12], [-7.4, 3.35, 41.14], [-8.72, 5.61, 40.45], [-8.61, 1.06, 40.25], [-4.58, 3.7, 40.12], [-4.53, 6.96, 40.12], [-4.18, 1.27, 38.62], [-6.86, 7.65, 38.51], [-6.83, 2.84, 38.4], [-8.29, 5.38, 38.11], [-4.78, 7.32, 38.07], [-4.79, 3.29, 38.07], [-8.27, 1.2, 38.03], [-9.73, 3.74, 37.75], [-9.69, 6.99, 37.61], [-5.39, 5.31, 37.51], [-5.04, 7.67, 36.01], [-5.0, 2.88, 36.02], [-7.96, 5.51, 35.9], [-7.83, 0.96, 35.68], [-9.15, 3.23, 34.99], [-6.0, 5.27, 35.03], [-9.01, 7.25, 34.79], [-5.84, 1.23, 34.81], [-7.18, 3.51, 34.14], [-7.12, 6.99, 33.84], [-9.69, 1.6, 33.61], [-9.99, 4.87, 33.86], [-9.47, 7.17, 32.19], [-5.51, 5.29, 32.36], [-5.27, 0.45, 32.23], [-6.74, 3.28, 31.78], [-3.28, 5.23, 31.93], [-10.13, 1.07, 31.65], [-6.75, 6.94, 31.72], [-8.18, 1.49, 30.91], [-8.2, 4.8, 31.4], [-3.96, 3.11, 31.28], [-4.25, 5.42, 29.72], [-3.67, 0.86, 29.84], [-6.21, 2.93, 29.53], [-6.38, 7.49, 28.9], [-4.21, 3.25, 29.12], [-4.28, 7.21, 28.61]], "largest_force_eV_per_A": 0.07}, "notes_on_the_results": {"warnings": ["Bi₄O₇'s bare levels, and so the dipole, are those of its partly filled plane, and may be far from a real surface's. So may the line-up, where the crystals hardly bond.", "The joined cell has next to no gap in r²SCAN, so the offsets depend on how the states there are filled.", "The joined cell has rearranged, moving an atom of Mg in CaMg₂Sb₂ by 3.6 Å, and another search could end elsewhere.", "The crystals have begun to react or mix, and the values include that. These atoms have lost at least half of their shortest bonds to their own crystal, and are bonded to the other: 2 Mg of CaMg₂Sb₂ (from Sb to O) and 2 O of Bi₄O₇ (from Bi to Mg)."]}, "run_times": ["structure search with the learned potential PET-MAD and D3 (266 atoms): 1,234 s on 16 vCPUs (AMD EPYC).", "r²SCAN+rVV10 potentials and edges of a bulk crystal in our DFT code, 2 runs (5 to 22 atoms): 6 to 9 s each on 16 vCPUs (AMD EPYC, Intel Xeon).", "HSE06 band edges of a bulk crystal in our DFT code (5 atoms): 7 s on 16 vCPUs (AMD EPYC).", "HSE06 band edges of a bulk crystal in our DFT code (22 atoms): 31 s on 60 vCPUs (AMD EPYC).", "r²SCAN+rVV10 relaxation of a slab in our DFT code, 5 runs (90 to 266 atoms): 64 to 2,232 s each on 16 vCPUs (AMD EPYC, Intel Xeon).", "r²SCAN+rVV10 single point of a slab in our DFT code, 2 runs (266 atoms): 377 to 415 s each on 60 vCPUs (AMD EPYC).", "r²SCAN+rVV10 single point of a slab in our DFT code, 3 runs (90 to 176 atoms): 105 to 183 s each on 16 vCPUs (AMD EPYC, Intel Xeon)."]}